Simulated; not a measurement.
{"series": "Wet etching of Si(GeH₃)(OH)₂–GeH₃ by HO₂⁻, as an oxidant", "what_changes": "the number of explicit waters", "about": "These values are gathered from the members' own records, and the series may have further members that aren't given here. A pair of members is compared in the methods that have both. The methods disagree on it if two put it in opposite orders, each by more than any stated margin, and it's otherwise too close to tell if one is within that margin. Signs are counted likewise. A percentage is null where the mean size is within the margin. Agreement between methods doesn't show that they're right.", "quantities": [{"quantity": "the free-energy barrier at 25 °C, in kJ/mol, as the largest rise from the separate reactants, their complex or an intermediate", "methods_and_checks": ["Each cluster is a free molecule, whose name gives the bond that breaks after a dash, or as atoms 1 and 2 of its SMILES, and one step's rate isn't a film's etch rate. The functionals' values are def2-TZVPD single points by PySCF 2.15.1, in SMD water unless another continuum is named, on B3LYP-D4's structures, which a learned potential proposed, and with B3LYP-D4's vibrations. Any CCSD(T) is Psi4 1.11's DLPNO, with MP2's correction to the basis limit and ωB97M-V's solvation. The separate reactants are the cluster alone, and the etchant with its waters, each at 1 mol/L but for water, which is pure. Every method's barrier is along the path whose top is the lowest found by ωB97M-V, though it may start from a minimum beside that path, and every method's highest free energy is on that same path, which needn't be the lowest by the other methods. These calculations missed their check against measurements. ωB97M-V's barriers are 13 kJ/mol (17%) off on average for molecules in water, and order 49 of 53 clearly different pairs rightly, but its differences are about as far off as the measured ones are large. Against films' etch rates it's 27 kJ/mol (30%) off for Si, Ge and their compounds, and 44 (54%) too low for metals' oxides. It orders only 24 of 35 clear pairs of films rightly, and wrongly makes nitride faster than silica in dilute HF, and Ge slower than Si in H₂O₂.", {"for": ["no further water molecules", "1 further water molecule"], "about": "The continuum alone hydrates a small ion too weakly, so with few waters the separate reactants lie too high, by tens of kJ/mol where there are none, and the levels above them are too low. The barrier can still be much higher, with so little water to carry a proton or hydrate the group that leaves."}, "In our oxidations by peroxides, ωB97M-V is on average 14 kJ/mol (about 12% of the barrier) above CCSD(T) at 100 highest saddles whose O–O is over 1.7 Å, by up to 49, but on average level with it at 292 shorter ones. So a barrier with a long O–O is probably too high, and its choice between two mechanisms with unlike O–O lengths is unreliable.", "The products' complex is the lowest oxidised form that was found, which may lie further steps beyond the last saddle."], "members": [{"member": "no further water molecules", "note": "Oxidation in several steps.", "ωB97M-V": 30.7, "PBE0-D3(BJ)": 39.2, "r²SCAN-D4": 36.7, "LC-ωPBE-D3(BJ)": 36.2, "CCSD(T)": 36.4, "ωB97M-V in C-PCM": 30.0}, {"member": "1 further water molecule", "note": "Oxidation in several steps.", "ωB97M-V": 29.4, "PBE0-D3(BJ)": 35.2, "r²SCAN-D4": 30.8, "LC-ωPBE-D3(BJ)": 35.3, "ωB97M-V in C-PCM": 20.9}, {"member": "2 further water molecules", "note": "Oxidation in several steps. Its record lists a doubt.", "ωB97M-V": 29.7, "PBE0-D3(BJ)": 35.9, "r²SCAN-D4": 37.0, "LC-ωPBE-D3(BJ)": 40.8, "ωB97M-V in C-PCM": 42.8}, {"member": "3 further water molecules", "note": "Oxidation in several steps.", "ωB97M-V": 34.1, "PBE0-D3(BJ)": 44.4, "r²SCAN-D4": 40.2, "LC-ωPBE-D3(BJ)": 53.9, "CCSD(T)": 40.8, "ωB97M-V in C-PCM": 37.6}, {"member": "4 further water molecules", "note": "Oxidation in several steps.", "ωB97M-V": 38.3, "PBE0-D3(BJ)": 45.4, "r²SCAN-D4": 39.2, "LC-ωPBE-D3(BJ)": 68.6, "ωB97M-V in C-PCM": 36.0}, {"member": "6 further water molecules", "note": "Oxidation in several steps.", "ωB97M-V": 38.6, "PBE0-D3(BJ)": 47.5, "r²SCAN-D4": 41.8, "LC-ωPBE-D3(BJ)": 62.8, "ωB97M-V in C-PCM": 30.1}], "agreement": {"margin": 4.0, "all methods": {"on_each_member's_sign": {"agree": 6, "disagree": 0}, "on_each_pair's_order": {"agree": 3, "disagree": 4, "too_close_to_tell": 8}}, "PBE0-D3(BJ) against ωB97M-V": {"on_each_member's_sign": {"agree": 6, "disagree": 0}, "on_each_pair's_order": {"agree": 8, "disagree": 0, "too_close_to_tell": 7}, "mean_difference": 7.8, "mean_absolute_difference_as_percent_of_the_mean_size": 23.3, "mean_absolute_difference_in_changes_between_members_as_percent_of_their_mean_size": 42.6}, "r²SCAN-D4 against ωB97M-V": {"on_each_member's_sign": {"agree": 6, "disagree": 0}, "on_each_pair's_order": {"agree": 5, "disagree": 0, "too_close_to_tell": 10}, "mean_difference": 4.15, "mean_absolute_difference_as_percent_of_the_mean_size": 12.4, "mean_absolute_difference_in_changes_between_members_as_percent_of_their_mean_size": 65.0}, "LC-ωPBE-D3(BJ) against ωB97M-V": {"on_each_member's_sign": {"agree": 6, "disagree": 0}, "on_each_pair's_order": {"agree": 10, "disagree": 0, "too_close_to_tell": 5}, "mean_difference": 16.1, "mean_absolute_difference_as_percent_of_the_mean_size": 48.2, "mean_absolute_difference_in_changes_between_members_as_percent_of_their_mean_size": 249.5}, "ωB97M-V in C-PCM against ωB97M-V": {"on_each_member's_sign": {"agree": 6, "disagree": 0}, "on_each_pair's_order": {"agree": 4, "disagree": 4, "too_close_to_tell": 7}, "mean_difference": -0.567, "mean_absolute_difference_as_percent_of_the_mean_size": 18.2, "mean_absolute_difference_in_changes_between_members_as_percent_of_their_mean_size": 193.6}, "CCSD(T) against ωB97M-V": {"on_each_member's_sign": {"agree": 2, "disagree": 0}, "on_each_pair's_order": {"agree": 0, "disagree": 0, "too_close_to_tell": 1}, "mean_difference": 6.2, "mean_absolute_difference_as_percent_of_the_mean_size": 19.1, "mean_absolute_difference_in_changes_between_members_as_percent_of_their_mean_size": null}}}, {"quantity": "the path's highest free energy above the separate reactants at 25 °C, in kJ/mol", "methods_and_checks": ["Each cluster is a free molecule, whose name gives the bond that breaks after a dash, or as atoms 1 and 2 of its SMILES, and one step's rate isn't a film's etch rate. The functionals' values are def2-TZVPD single points by PySCF 2.15.1, in SMD water unless another continuum is named, on B3LYP-D4's structures, which a learned potential proposed, and with B3LYP-D4's vibrations. Any CCSD(T) is Psi4 1.11's DLPNO, with MP2's correction to the basis limit and ωB97M-V's solvation. The separate reactants are the cluster alone, and the etchant with its waters, each at 1 mol/L but for water, which is pure. Every method's barrier is along the path whose top is the lowest found by ωB97M-V, though it may start from a minimum beside that path, and every method's highest free energy is on that same path, which needn't be the lowest by the other methods. These calculations missed their check against measurements. ωB97M-V's barriers are 13 kJ/mol (17%) off on average for molecules in water, and order 49 of 53 clearly different pairs rightly, but its differences are about as far off as the measured ones are large. Against films' etch rates it's 27 kJ/mol (30%) off for Si, Ge and their compounds, and 44 (54%) too low for metals' oxides. It orders only 24 of 35 clear pairs of films rightly, and wrongly makes nitride faster than silica in dilute HF, and Ge slower than Si in H₂O₂.", {"for": ["no further water molecules", "1 further water molecule"], "about": "The continuum alone hydrates a small ion too weakly, so with few waters the separate reactants lie too high, by tens of kJ/mol where there are none, and the levels above them are too low. The barrier can still be much higher, with so little water to carry a proton or hydrate the group that leaves."}, "In our oxidations by peroxides, ωB97M-V is on average 14 kJ/mol (about 12% of the barrier) above CCSD(T) at 100 highest saddles whose O–O is over 1.7 Å, by up to 49, but on average level with it at 292 shorter ones. So a barrier with a long O–O is probably too high, and its choice between two mechanisms with unlike O–O lengths is unreliable.", "The products' complex is the lowest oxidised form that was found, which may lie further steps beyond the last saddle."], "members": [{"member": "no further water molecules", "ωB97M-V": 3.6, "PBE0-D3(BJ)": 4.8, "r²SCAN-D4": -5.0, "LC-ωPBE-D3(BJ)": 11.4, "CCSD(T)": 5.7, "ωB97M-V in C-PCM": -24.4}, {"member": "1 further water molecule", "ωB97M-V": 17.2, "PBE0-D3(BJ)": 19.2, "r²SCAN-D4": 9.1, "LC-ωPBE-D3(BJ)": 27.2, "ωB97M-V in C-PCM": -6.8}, {"member": "2 further water molecules", "ωB97M-V": 24.9, "PBE0-D3(BJ)": 25.9, "r²SCAN-D4": 21.1, "LC-ωPBE-D3(BJ)": 40.8, "ωB97M-V in C-PCM": 25.0}, {"member": "3 further water molecules", "ωB97M-V": 30.0, "PBE0-D3(BJ)": 34.7, "r²SCAN-D4": 26.5, "LC-ωPBE-D3(BJ)": 53.3, "CCSD(T)": 35.6, "ωB97M-V in C-PCM": 24.7}, {"member": "4 further water molecules", "ωB97M-V": 38.3, "PBE0-D3(BJ)": 40.0, "r²SCAN-D4": 32.6, "LC-ωPBE-D3(BJ)": 68.6, "ωB97M-V in C-PCM": 28.2}, {"member": "6 further water molecules", "ωB97M-V": 33.8, "PBE0-D3(BJ)": 33.9, "r²SCAN-D4": 27.4, "LC-ωPBE-D3(BJ)": 60.2, "ωB97M-V in C-PCM": 15.3}], "agreement": {"margin": 4.0, "all methods": {"on_each_member's_sign": {"agree": 4, "disagree": 2}, "on_each_pair's_order": {"agree": 10, "disagree": 2, "too_close_to_tell": 3}}, "PBE0-D3(BJ) against ωB97M-V": {"on_each_member's_sign": {"agree": 5, "disagree": 0, "too_close_to_tell": 1}, "on_each_pair's_order": {"agree": 14, "disagree": 0, "too_close_to_tell": 1}, "mean_difference": 1.78, "mean_absolute_difference_as_percent_of_the_mean_size": 7.2, "mean_absolute_difference_in_changes_between_members_as_percent_of_their_mean_size": 11.6}, "r²SCAN-D4 against ωB97M-V": {"on_each_member's_sign": {"agree": 5, "disagree": 0, "too_close_to_tell": 1}, "on_each_pair's_order": {"agree": 14, "disagree": 0, "too_close_to_tell": 1}, "mean_difference": -6.02, "mean_absolute_difference_as_percent_of_the_mean_size": 24.4, "mean_absolute_difference_in_changes_between_members_as_percent_of_their_mean_size": 17.1}, "LC-ωPBE-D3(BJ) against ωB97M-V": {"on_each_member's_sign": {"agree": 5, "disagree": 0, "too_close_to_tell": 1}, "on_each_pair's_order": {"agree": 14, "disagree": 0, "too_close_to_tell": 1}, "mean_difference": 18.9, "mean_absolute_difference_as_percent_of_the_mean_size": 76.9, "mean_absolute_difference_in_changes_between_members_as_percent_of_their_mean_size": 74.0}, "ωB97M-V in C-PCM against ωB97M-V": {"on_each_member's_sign": {"agree": 4, "disagree": 1, "too_close_to_tell": 1}, "on_each_pair's_order": {"agree": 10, "disagree": 1, "too_close_to_tell": 4}, "mean_difference": -14.3, "mean_absolute_difference_as_percent_of_the_mean_size": 58.2, "mean_absolute_difference_in_changes_between_members_as_percent_of_their_mean_size": 89.8}, "CCSD(T) against ωB97M-V": {"on_each_member's_sign": {"agree": 1, "disagree": 0, "too_close_to_tell": 1}, "on_each_pair's_order": {"agree": 1, "disagree": 0}, "mean_difference": 3.85, "mean_absolute_difference_as_percent_of_the_mean_size": 22.9, "mean_absolute_difference_in_changes_between_members_as_percent_of_their_mean_size": 13.3}}}]}